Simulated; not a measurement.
{"material": "Pm-3m TmMg(100) on P6₃/mmc MoS₂(0001)", "family": "metals on semiconductors and insulators", "design": {"substrate": "MoS2", "film": "TmMg", "fit": 1}, "method": "One abrupt interface between two stoichiometric slabs in vacuum, at 0 K, with the film strained to the substrate. Indices are on the axes of each space group's standard setting. Each crystal was relaxed beforehand in r²SCAN+rVV10 in VASP. The learned potential PET-MAD ranked its faces and endings, and with D3 chose the arrangement, and but for magnetic metals and some other magnets set the film's thinning and inner displacements and each slab's far face, which DFT holds as they are. r²SCAN+rVV10 in our DFT code (PAW, 480 eV, dipole correction) relaxed up to 6 Å on each side of the interface, and the same atoms of each slab alone, for up to three pairs of endings. The values are those of the pair with the highest work of separation less the cost of its two cuts, which is the potential's less what the bare slabs gain in DFT. Band edges are those of the unstrained bulk crystals in HSE06, plus any spin–orbit shift from r²SCAN in VASP, lined up by the atoms' potentials in each slab's middle, and followed to the interface along any field there.", "check_against_measurements": {"summary": "The barriers were compared with published measurements on 249 pairs, whatever face was measured and with a pair's two barriers related by its measured gap, and were 0.45 eV off for electrons and 0.53 for holes (root mean square), with the largest misses on wide gaps. Their differences between two substrates under one metal beat predicting none, though for electrons only narrowly without the gaps of over 5 eV, but those between two metals on one substrate didn't: they were 0.44 eV off against 0.38, though 70% of those measured at 0.2 eV or more had the right sign. The works were compared with those of 62 pairs, mostly from liquid drops on ceramics or glass and then raised by 28% (the median by which the solid metals' calculated surface energies exceed their liquids' measured surface tensions), and were 0.76 J/m² too high on average, most of all on nitrides, SiC and diamond, and their differences were worse than predicting none (1.04 against 0.54 J/m²). The dipole is unchecked. Where two metals' barriers were calculated to differ by 0.65 eV or more, the measured difference was typically a third of that, so a ranking of metals is the calculation's, and may not hold in real contacts. The 25 electron barriers that were calculated at 0.6 eV or less, with 1.5 eV or more for holes, were 0.5 eV too low on average. About a fifth of the library was added after this comparison: most of its magnets, ordered alloys and semimetals, every crystal of over 24 atoms, and those with Pr, Nd or a noble gas. Eleven electron barriers with those metals, seven of them Cr's, were then 0.77 eV off, or 0.43 without Cr on BN, which was 2.2 eV too low. Three more were stopped unfinished.", "properties": {"electron barrier": {"bar": "missed, with an error in a change of substrate of 0.63 eV, against a bar of 0.40 and 1.31 for predicting no change", "least_change_taken_as_resolved": "0.65 eV"}, "hole barrier": {"bar": "missed, with an error in a change of substrate of 0.80 eV, against a bar of 0.40 and 1.71 for predicting no change", "least_change_taken_as_resolved": "0.8 eV"}}, "failed": {"a barrier's change between two metals on one substrate": "an error of 0.44 eV, against a bar of 0.40 and 0.38 for predicting no change", "work of separation": "an error in a change of 1.04 J/m², against a bar of 0.45 and 0.54 for predicting no change"}}, "known_limit": "Against measurements of liquid metals on crystals with a gap, this method's works of separation did worse than predicting no change. They are those of ideal, clean faces, and can be many times the measured ones, above all on diamond, SiC and nitrides. Where our DFT code holds a lanthanide's 4f shell in the core, it uses pslibrary's PAW files with an added f projector. That projector was set by agreement with VASP, so a repeat in VASP isn't wholly independent.", "warnings": ["The 4f electrons of Tm are held in the core, as for a trivalent atom, by pslibrary's PAW files with an added f projector that was set by agreement with VASP.", "Nothing tests how far the two crystals would react in time, or whether this interface could be grown. Other faces, endings or oxygen contents can give very different values."], "substrate": {"formula": "MoS2", "space_group": "P6_3/mmc", "lattice_lengths_A": [3.175, 3.175, 12.402], "face": "(0001)", "cells_in_the_ending": 1, "outer_planes_before_relaxing": "S, Mo at 1.6 Å", "on_the_relaxed_bare_face": "each element's outermost atom lies at a depth of 0.0 Å for S and 1.6 Å for Mo", "hse06_gap_eV": 1.45, "r2scan_rvv10_gap_without_spin_orbit_coupling_eV": 1.01, "spin_orbit_coupling_included": true, "bare_ionisation_energy_eV": 5.73, "bare_electron_affinity_eV": 4.29}, "film": {"formula": "TmMg", "space_group": "Pm-3m", "lattice_lengths_A": [3.736, 3.736, 3.736], "face": "(100)", "cells_in_the_ending": 1, "outer_planes_before_relaxing": "Tm, Mg at 1.9 Å", "on_the_relaxed_bare_face": "each element's outermost atom lies at a depth of 0.0 Å for Tm and 1.7 Å for Mg", "note": "The lattice lengths are the unstrained crystal's, and the bare levels the strained film's.", "bare_work_function_eV": 3.14}, "fit": "3 cells of TmMg(100) on 5 of MoS₂(0001), with [011] along [1-100], in 43.6 Å² and 84 atoms; the film is strained by +4.1% and +0.1% in the plane and −2.3% along its normal", "values": {"electron_barrier_eV": 0.55, "hole_barrier_eV": 0.9, "work_of_separation_J_per_m2": 1.86, "shortest_distance_across_A": 2.59, "interface_dipole_eV": -1.7}, "standard_errors": {}, "definitions": {"electron_barrier_eV": "The substrate's conduction edge less the Fermi level.", "hole_barrier_eV": "The Fermi level less the substrate's valence edge.", "work_of_separation_J_per_m2": "The energy to part the interface into two relaxed slabs, with the film still strained.", "shortest_distance_across_A": "The shortest distance between an atom of the substrate and one of the film.", "interface_dipole_eV": "How far joining raises the film's levels against the substrate's, from where a common vacuum level puts them."}, "search": ["the learned potential PET-MAD, with D3's dispersion, relaxed 32 placings of 2 pairs of endings, and has a work of separation of 2.09 J/m² for this one", "MoS₂ ends, before relaxing and in one cell of its face, in S, Mo at 1.6 Å", "TmMg ends, before relaxing and in one cell of its face, in Tm, Mg at 1.9 Å", "the potential has no spin, and was given Y in place of Tm"], "other_endings": ["in the same DFT with TmMg ending in Mg, Tm at 1.9 Å, which ranks 1.23 J/m² behind: electron barrier 0.48 eV, hole barrier 0.97 eV, dipole −1.17 eV and work of separation 0.64 J/m², with a bare work function of 3.60 eV for TmMg and Mg–S nearest across (its joined cell's furthest atom, of Mg, moved 0.19 Å)"], "bonding": "shortest distance across 2.59 Å (Tm–S, the film's atom first); contacts within 1.17 times their covalent radii and 0.7 Å of both atoms' shortest: Tm–S 20.6 per nm² at 2.59–2.86 Å", "structure": {"cell_A": [[0.0, 5.499, 0.0], [-7.937, -2.749, 0.0], [0.0, 0.0, 50.4]], "symbols": "S Mo S S Mo S S Mo S S Mo S S Mo S S Mo S S Mo S S Mo S S Mo S S Mo S S Mo S S Mo S S Mo S S Mo S S Mo S S Mo S S Mo S S Mo S S Mo S S Mo S Mg Tm Mg Tm Mg Tm Mg Tm Mg Tm Mg Tm Mg Tm Mg Tm Mg Tm Mg Tm Mg Tm Mg Tm", "substrate_atoms": 60, "positions_from_the_learned_potential_A": [[-4.76, 0.92, 6.76], [-6.35, 1.83, 8.32], [-4.76, 0.92, 9.87], [-6.35, 1.83, 12.92], [-4.76, 0.92, 14.48], [-6.35, 1.83, 16.04], [-4.76, 0.92, 19.13], [-6.35, 1.83, 20.68], [-4.76, 0.92, 22.24], [-6.32, 1.83, 25.17], [-4.78, 0.92, 26.79], [-6.42, 1.88, 28.35], [-1.59, 0.92, 6.76], [-3.18, 1.83, 8.32], [-1.59, 0.92, 9.87], [-3.17, 1.83, 12.92], [-1.59, 0.92, 14.48], [-3.17, 1.83, 16.04], [-1.59, 0.92, 19.13], [-3.17, 1.83, 20.68], [-1.59, 0.92, 22.24], [-3.19, 1.84, 25.21], [-1.6, 0.91, 26.74], [-3.18, 1.78, 28.39], [-3.18, 3.67, 6.76], [-4.76, -0.92, 8.32], [-3.18, 3.67, 9.87], [-4.76, -0.92, 12.92], [-3.17, 3.67, 14.48], [-4.76, -0.92, 16.04], [-3.17, 3.67, 19.13], [-4.76, -0.92, 20.68], [-3.17, 3.67, 22.24], [-4.73, -0.91, 25.21], [-3.15, 3.66, 26.79], [-4.75, -0.97, 28.39], [-6.35, -1.83, 6.76], [-0.0, 1.83, 8.32], [-6.35, -1.83, 9.87], [-0.0, 1.83, 12.92], [-6.35, -1.83, 14.48], [-0.0, 1.83, 16.04], [-6.35, -1.83, 19.13], [-0.0, 1.83, 20.68], [-6.35, -1.83, 22.24], [-7.93, -0.92, 25.15], [-6.33, -1.83, 26.73], [-7.93, -0.85, 28.25], [-0.0, 3.67, 6.76], [-1.59, 4.58, 8.32], [-0.0, 3.67, 9.87], [-1.59, 4.58, 12.92], [-0.0, 3.67, 14.48], [-1.59, 4.58, 16.04], [-0.0, 3.67, 19.13], [-1.59, 4.58, 20.68], [-0.0, 3.67, 22.24], [-1.61, 4.58, 25.17], [-7.93, 0.94, 26.71], [-1.51, 4.62, 28.36], [-5.3, 3.36, 43.64], [-5.31, 0.61, 41.7], [-5.3, 3.36, 39.79], [-5.31, 0.61, 37.93], [-5.31, 3.36, 36.11], [-5.31, 0.63, 34.21], [-5.34, 3.42, 32.38], [-5.16, 0.73, 30.39], [-2.66, 0.61, 43.64], [-2.66, 3.36, 41.7], [-2.66, 0.61, 39.79], [-2.66, 3.36, 37.93], [-2.66, 0.61, 36.11], [-2.66, 3.38, 34.21], [-2.63, 0.67, 32.38], [-2.8, 3.48, 30.4], [-0.01, 3.36, 43.64], [-0.01, 0.61, 41.7], [-0.01, 3.36, 39.79], [-0.01, 0.61, 37.93], [-0.01, 3.36, 36.11], [-0.02, 0.57, 34.25], [-0.01, 3.24, 32.33], [-0.02, 0.43, 30.48]], "relaxed_positions_A": [[-4.76, 0.92, 6.76], [-6.35, 1.83, 8.32], [-4.76, 0.92, 9.87], [-6.35, 1.83, 12.92], [-4.76, 0.92, 14.48], [-6.35, 1.83, 16.04], [-4.76, 0.92, 19.13], [-6.35, 1.83, 20.68], [-4.76, 0.92, 22.24], [-6.32, 1.85, 25.31], [-4.78, 0.92, 26.91], [-6.45, 1.88, 28.47], [-1.59, 0.92, 6.76], [-3.18, 1.83, 8.32], [-1.59, 0.92, 9.87], [-3.17, 1.83, 12.92], [-1.59, 0.92, 14.48], [-3.17, 1.83, 16.04], [-1.59, 0.92, 19.13], [-3.17, 1.83, 20.68], [-1.59, 0.92, 22.24], [-3.22, 1.85, 25.35], [-1.6, 0.96, 26.84], [-3.17, 1.74, 28.6], [-3.18, 3.67, 6.76], [-4.76, -0.92, 8.32], [-3.18, 3.67, 9.87], [-4.76, -0.92, 12.92], [-3.17, 3.67, 14.48], [-4.76, -0.92, 16.04], [-3.17, 3.67, 19.13], [-4.76, -0.92, 20.68], [-3.17, 3.67, 22.24], [-4.72, -0.9, 25.36], [-3.16, 3.66, 26.91], [-4.77, -1.02, 28.6], [-6.35, -1.83, 6.76], [-0.0, 1.83, 8.32], [-6.35, -1.83, 9.87], [0.0, 1.83, 12.92], [-6.35, -1.83, 14.48], [0.0, 1.83, 16.04], [-6.35, -1.83, 19.13], [0.0, 1.83, 20.68], [-6.35, -1.83, 22.24], [-7.94, -0.92, 25.25], [-6.34, -1.8, 26.84], [-7.94, -0.82, 28.4], [-0.0, 3.67, 6.76], [-1.59, 4.58, 8.32], [-0.0, 3.67, 9.87], [-1.59, 4.58, 12.92], [0.0, 3.67, 14.48], [-1.59, 4.58, 16.04], [0.0, 3.67, 19.13], [-1.59, 4.58, 20.68], [0.0, 3.67, 22.24], [-1.62, 4.6, 25.31], [-7.94, 0.9, 26.8], [-1.49, 4.64, 28.48], [-5.29, 3.33, 43.47], [-5.29, 0.58, 41.53], [-5.29, 3.34, 39.63], [-5.29, 0.59, 37.77], [-5.29, 3.34, 35.95], [-5.29, 0.62, 34.12], [-5.33, 3.42, 32.38], [-5.12, 0.77, 30.44], [-2.65, 0.58, 43.47], [-2.65, 3.33, 41.53], [-2.65, 0.59, 39.63], [-2.65, 3.34, 37.77], [-2.65, 0.59, 35.95], [-2.65, 3.37, 34.12], [-2.6, 0.67, 32.37], [-2.81, 3.51, 30.44], [-0.0, 3.33, 43.47], [-0.0, 0.58, 41.53], [-0.0, 3.34, 39.63], [-0.0, 0.59, 37.77], [-0.0, 3.34, 35.95], [0.0, 0.51, 34.15], [0.0, 3.2, 32.29], [0.01, 0.4, 30.49]], "largest_force_eV_per_A": 0.055}, "run_times": ["structure search with the learned potential PET-MAD and D3 (84 atoms): 110 s on 16 vCPUs (AMD EPYC).", "r²SCAN+rVV10 potentials and edges of a bulk crystal in our DFT code (6 atoms): 5 s on 16 vCPUs (Intel Xeon).", "HSE06 band edges of a bulk crystal in our DFT code (6 atoms): 6 s on 16 vCPUs (AMD EPYC).", "r²SCAN+rVV10 relaxation of a slab in our DFT code, 5 runs (24 to 84 atoms): 22 to 163 s each on 16 vCPUs (AMD EPYC).", "r²SCAN+rVV10 single point of a slab in our DFT code, 5 runs (24 to 84 atoms): 20 to 138 s each on 16 vCPUs (AMD EPYC, Intel Xeon)."]}